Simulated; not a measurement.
{"series": "Adsorption of NEt3 on metals with adsorbed O", "what_changes": "the metal, with its usual cover of O", "about": "These values are gathered from the members' own records, and the series may have further members that aren't given here. A pair of members is compared in the methods that have both. The methods disagree on it if two put it in opposite orders, each by more than any stated margin, and it's otherwise too close to tell if one is within that margin. Signs are counted likewise. A percentage is null where the mean size is within the margin. Agreement between methods doesn't show that they're right.", "quantities": [{"quantity": "adsorption energy, in eV", "methods_and_checks": ["Plane-wave PAW DFT, with one adsorbate in a periodic slab's cell. A learned potential proposed the poses, r²SCAN+rVV10 relaxed the best, and the other functionals took its lowest structure, which they relaxed again on metals and left as it was elsewhere, so another form may be lower in them. Each value is for the lowest structure found in which the adsorbate stays whole, counted from the clean slab and the free adsorbate, and is negative for binding. A member that reacted in every start, or in effect in its lowest structure, is missing. Reactions weren't searched for and no barrier was calculated, so a member with no remark on a lower product may be only metastable too. Members can also differ in their cell, as each one's coverage shows, and unlike surfaces in their slab's thickness and in how fully they're ended."], "members": [{"member": "Mo(110), with half a layer of O in threefold hollows (2×1)", "note": "0.9 per nm²; H partly bonded to the surface's Mo at 2.52 Å; its class is unchecked against measurements", "r²SCAN+rVV10": -0.97, "rev-vdW-DF2": -0.79, "vdW-DF2": -0.69}, {"member": "Ru(0001), with a quarter layer of O in hcp hollows (2×2)", "note": "1.0 per nm²; H bonded to the surface's Ru at 1.96 Å; its class is unchecked against measurements", "r²SCAN+rVV10": -1.23, "rev-vdW-DF2": -1.05, "vdW-DF2": -0.82}, {"member": "W(110), with half a layer of O in threefold hollows (2×1)", "note": "0.9 per nm²; H partly bonded to the surface's W at 2.24 Å; its class is unchecked against measurements", "r²SCAN+rVV10": -0.91, "rev-vdW-DF2": -0.77, "vdW-DF2": -0.65}], "agreement": {"margin": 0.05, "all methods": {"on_each_member's_sign": {"agree": 3, "disagree": 0}, "on_each_pair's_order": {"agree": 2, "disagree": 0, "too_close_to_tell": 1}}, "rev-vdW-DF2 against r²SCAN+rVV10": {"on_each_member's_sign": {"agree": 3, "disagree": 0}, "on_each_pair's_order": {"agree": 2, "disagree": 0, "too_close_to_tell": 1}, "mean_difference": 0.167, "mean_absolute_difference_as_percent_of_the_mean_size": 16.1, "mean_absolute_difference_in_changes_between_members_as_percent_of_their_mean_size": 12.5}, "vdW-DF2 against r²SCAN+rVV10": {"on_each_member's_sign": {"agree": 3, "disagree": 0}, "on_each_pair's_order": {"agree": 2, "disagree": 0, "too_close_to_tell": 1}, "mean_difference": 0.317, "mean_absolute_difference_as_percent_of_the_mean_size": 30.5, "mean_absolute_difference_in_changes_between_members_as_percent_of_their_mean_size": 46.9}}}]}